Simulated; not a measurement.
{"formula": "RbLuSiS4", "space_group": "Pnma", "property": "effective masses", "method": {"name": "r²SCAN+rVV10 without spin–orbit coupling or phonons, as the bare bands' conductivity masses, averaged over each edge's carriers at 300 K", "program": "The DFT code and BoltzTraP2 26.3.1", "known_error": "In our tests against HSE06 with spin–orbit coupling, r²SCAN's mean masses were 8% off for the electrons of 12 semiconductors and 13% off for the holes of nine, which were mostly too light."}, "notes": ["A carrier's mass is the harmonic mean over directions.", "The distance to the next band is the least at one k-point, among the states within 0.1 eV of the edge.", "Values are capped at 50 mₑ. A heavier mass is only rough, and the interpolation's noise can make it far too light.", "Coordinates of k are in the reciprocal axes of the conventional cell.", "The remaining notes are on the crystal's structure and ground state.", "The gap in r²SCAN+rVV10 is typically 20 to 30% too narrow, by our tests."], "values": {"electron_mass_mₑ": 0.96, "electron_masses_by_direction_mₑ": {"along b": 0.54, "along c": 0.79, "along a": "over 50"}, "electron_density_of_states_mass_mₑ": 2.1, "effective_density_of_conduction_states_at_300_K_per_cm3": 7.9e+19, "conduction_bottom_at": "zone-boundary point k = (0.5, 0, 0.5)", "distance_to_the_next_conduction_band_eV": 0.0, "hole_mass_mₑ": 1.3, "hole_masses_by_direction_mₑ": {"along b": 0.46, "along c": 7.3, "along a": 28}, "hole_density_of_states_mass_mₑ": 3.5, "effective_density_of_valence_states_at_300_K_per_cm3": 1.7e+20, "valence_top_at": "Γ", "distance_to_the_next_valence_band_eV": 0.0}, "structure": {"cell": {"a": 16.811, "b": 6.57, "c": 6.234}, "sites": [["Rb", "4c", 0.2196, 0.25, 0.0161], ["Lu", "4c", 0.4764, 0.25, 0.203], ["Si", "4c", 0.4166, 0.25, 0.7042], ["S", "4c", 0.0356, 0.25, 0.8997], ["S", "4c", 0.3403, 0.25, 0.4386], ["S", "8d", 0.1011, 0.4992, 0.4156]], "relaxed_in": "r²SCAN+rVV10", "starting_structure": "a guess, made by putting other elements into another crystal's structure, and relaxing or resizing it with learned potentials"}, "ground_state": {"method": "r²SCAN+rVV10", "program": "dft", "energy_above_hull_meV_per_atom": 12, "magnetic_order": "none"}, "notes_on_the_results": {"notes": ["Electrons, whose edge lies at the zone-boundary point k = (0.5, 0, 0.5): 0.54 mₑ along b, 0.79 along c and 220 along a, with a harmonic mean of 0.96. Their density-of-states mass, with all bands and valleys, is 2.14 mₑ. Two bands meet at the edge, to within 5 meV.", "The remaining notes are on the crystal's structure and ground state.", "The crystal lies 12 meV per atom above another structure of this formula, one built by analogy with a form of RbBiSiS₄, in space group P2_1/c."]}, "run_times": {"this_property": ["r²SCAN+rVV10 single point with band energies, 6 runs (28 atoms, 18 k-points): from 14 s (bands at 24 k-points) to 3.0 min (bands at 320 k-points) on 16 vCPUs (Intel Xeon), summing to 8.4 min.", "r²SCAN+rVV10 single point with band energies (28 atoms, 18 k-points, bands at 2 k-points): 19 s on 4 vCPUs (Intel Xeon).", "BoltzTraP2, band interpolation and Boltzmann transport (28 atoms, 10 bands, 553 irreducible k-points): 7 s on 4 vCPUs (AMD EPYC).", "Together these used 2.3 vCPU-hours."]}}